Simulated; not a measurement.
{"formula": "Ba7Ta3O15", "space_group": "P1", "property": "orbital make-up of the electronic states", "method": {"name": "r²SCAN, with Löwdin's projections of the states", "program": "our DFT code", "known_error": "In our tests on 61 crystals, our DFT code and VASP agreed within 0.05 eV on a centre and 1 point on a share nine times in ten, but another choice of orbitals often changes a share by 10 to 60% of itself, and typically moves a centre by 0.1 eV, or by 0.3 for an early metal's d and 0.7 for a metal's p."}, "notes": ["Our DFT code projects the states on free atoms' orbitals, made orthogonal by Löwdin's method, and our own script averages over energy, so counts and shares are approximate.", "A shell's centre is the mean energy of the middle 80% of its filled states, over all its element's atoms, and its marks are the means around their 10% and 90% points. Its count includes its share of the bonds, so a formally empty shell has one too.", "What a shell has below the lowest energy that is counted, as in the 2s bands of N, O and F, is left out, so its count can be short.", "Energies are from the valence-band top, and states are counted down to −12 eV, or −17 for Ba 5p. A shell may have gaps between its marks, so its centre is a mean and needn't be a level. Weight in a distant band can pull a mark far out, and the centre too.", "The shares of the highest filled and the lowest empty state are means over any states that are degenerate with them. Those within 0.3 eV can differ, since a flatter band nearby can outweigh that state.", "The rest of the states lies in shells that aren't named, such as most elements' outer s, or in no orbital, as between the atoms. Most metals' empty p shells aren't projected on, so their neighbours' counts and shares take in part of that weight.", "The empty d shell of Ba is projected on for the shares, and not for the counts.", "The d shell of Ba is wide enough to take in part of the neighbours' states, so its weight in the filled states can be too high.", "These states are calculated without spin–orbit coupling, which would split Ba 5p and Ta 5d.", "The remaining notes are on the crystal's structure and ground state.", "Where the moments lie on non-metals, the gap in r²SCAN can be far narrower than a hybrid functional's.", "r²SCAN can choose the wrong magnetic order, or give one to a crystal that really has none."], "caution": "The crystal's structure or ground state is in some doubt; see the notes after the results.", "structure": {"cell": {"a": 9.007, "b": 10.622, "c": 10.641, "alpha": 79.57, "beta": 64.62, "gamma": 64.59}, "sites": [["Ba", "1a", 0, 0, 0], ["Ba", "1a", -0.0202, 0.9268, 0.6556], ["Ba", "1a", 0.0643, 0.1371, 0.2728], ["Ba", "1a", 0.1602, 0.332, 0.84], ["Ba", "1a", 0.1733, 0.4689, 0.1727], ["Ba", "1a", 0.2986, 0.5133, 0.4324], ["Ba", "1a", 0.3932, 0.7207, 0.0558], ["Ba", "1a", 0.4093, 0.9215, 0.6488], ["Ba", "1a", 0.5027, 0.1258, 0.2655], ["Ba", "1a", 0.6323, 0.1729, 0.5311], ["Ba", "1a", 0.6625, 0.3238, 0.856], ["Ba", "1a", 0.7265, 0.5164, 0.4435], ["Ba", "1a", 0.8129, 0.6518, 0.7078], ["Ba", "1a", 0.8212, 0.7292, 0.0651], ["Ta", "1a", 0.0886, 0.2238, 0.5696], ["Ta", "1a", 0.312, 0.6158, 0.7481], ["Ta", "1a", 0.4059, 0.8236, 0.3522], ["Ta", "1a", 0.4842, 0.0419, 0.958], ["Ta", "1a", 0.7188, 0.4259, 0.1355], ["Ta", "1a", 0.9345, 0.8238, 0.3555], ["O", "1a", 0.0444, 0.757, 0.1625], ["O", "1a", 0.0629, 0.0976, 0.7326], ["O", "1a", 0.1309, 0.5811, 0.708], ["O", "1a", 0.14, 0.826, 0.3619], ["O", "1a", 0.1539, 0.2983, 0.3801], ["O", "1a", 0.1444, 0.792, 0.8286], ["O", "1a", 0.2495, 0.0081, 0.4444], ["O", "1a", 0.3347, -0.025, 0.9274], ["O", "1a", 0.2962, 0.5026, 0.9052], ["O", "1a", 0.3294, 0.1886, 0.557], ["O", "1a", 0.3234, 0.1962, 0.0821], ["O", "1a", 0.3462, 0.7317, 0.5378], ["O", "1a", 0.4271, 0.9153, 0.166], ["O", "1a", 0.4283, 0.444, 0.6239], ["O", "1a", 0.4964, 0.4307, 0.1338], ["O", "1a", 0.5231, 0.1556, 0.8021], ["O", "1a", 0.5175, 0.6407, 0.2605], ["O", "1a", 0.5368, 0.6213, 0.7149], ["O", "1a", 0.6174, 0.8238, 0.3449], ["O", "1a", 0.7063, 0.8659, 0.8731], ["O", "1a", 0.6578, 0.3495, 0.3242], ["O", "1a", 0.6949, 0.0293, 0.9948], ["O", "1a", 0.7335, 0.5574, 0.9745], ["O", "1a", 0.7642, 0.8891, 0.547], ["O", "1a", 0.8335, 0.0135, 0.2883], ["O", "1a", 0.8809, 0.2655, 0.0267], ["O", "1a", 0.8954, 0.4684, 0.1641], ["O", "1a", 0.8858, 0.209, 0.5529], ["O", "1a", 0.9556, 0.3857, 0.6783], ["O", "1a", 0.9594, 0.6332, 0.4192]], "relaxed_in": "r²SCAN", "starting_structure": "a guess, made by putting other elements into another crystal's structure, and relaxing or resizing it with learned potentials"}, "values": {"filled_shells": {"Ba 5p": {"electrons_per_atom": 5.9, "centre_eV": -10.69, "lower_mark_eV": -11.2, "upper_mark_eV": -9.3}, "Ta 5d": {"electrons_per_atom": 2.5, "centre_eV": -3.07, "lower_mark_eV": -4.3, "upper_mark_eV": -2.2}, "O 2p": {"electrons_per_atom": 5.1, "centre_eV": -1.76, "lower_mark_eV": -3.6, "upper_mark_eV": -0.4}}, "shares_within_0.3_eV_of_the_valence_band_top_percent": {"O 2p": 92, "Ba 5d": 3, "the rest": 4}, "shares_within_0.3_eV_of_the_conduction_band_bottom_percent": {"O 2p": 89, "Ba 5d": 6, "the rest": 5}, "shares_of_the_highest_filled_state_percent": {"O 2p": 94, "Ba 5d": 3, "the rest": 3}, "shares_of_the_lowest_empty_state_percent": {"O 2p": 88, "Ba 5d": 7, "the rest": 4}, "other_spins_edge_below_the_valence_band_top_eV": 0.01, "other_spins_edge_above_the_conduction_band_bottom_eV": 3.59, "top_and_bottom_have_opposite_spins": false}, "ground_state": {"method": "r²SCAN", "program": "our DFT code", "energy_above_hull_meV_per_atom": 21, "magnetic_order": "ferromagnetic", "kind_of_order_is_decided_in_this_method": false}, "notes_on_the_results": {"notes": ["The highest energy at which Ba 5p holds most of the states is −9.89 eV, and the next band begins 5.40 eV above that.", "The remaining notes are on the crystal's structure and ground state.", "The crystal's relaxation moved far from the starting structure.", "The magnetic order is undecided, since the lowest states are too close to rank with confidence."]}, "run_times": {"this_property": ["Our DFT code, r²SCAN single point with density of states, 2 runs (50 atoms, 36 k-points, 288-point k-mesh for the density of states, spin-polarised): 27 to 28 min each on 16 vCPUs (AMD EPYC).", "Of these, the runs added for the analysis of the shells (methods run: r²SCAN) used 7.2 vCPU-hours.", "Of these, the runs added for the analysis of the band edges (methods run: r²SCAN) used 7.6 vCPU-hours.", "A calculation may also rest on runs that weren't added for it."]}}